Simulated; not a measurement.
{"material": "P4/mmm MnIr(110) on F-43m BeTe(110)", "family": "metals on semiconductors and insulators", "design": {"substrate": "BeTe", "film": "MnIr", "fit": 1}, "method": "One abrupt interface between two stoichiometric slabs in vacuum, at 0 K, with the film strained to the substrate. Indices are on the axes of each space group's standard setting. Each crystal was relaxed beforehand in r²SCAN+rVV10 in VASP. The learned potential PET-MAD ranked its faces and endings, and with D3 chose the arrangement, and but for magnetic metals and some other magnets set the film's thinning and inner displacements and each slab's far face, which DFT holds as they are. r²SCAN+rVV10 in our DFT code (PAW, 480 eV, dipole correction) relaxed up to 6 Å on each side of the interface, and the same atoms of each slab alone, for up to three pairs of endings. The values are those of the pair with the highest work of separation less the cost of its two cuts, which is the potential's less what the bare slabs gain in DFT. Band edges are those of the unstrained bulk crystals in HSE06, plus any spin–orbit shift from r²SCAN in VASP, lined up by the atoms' potentials in each slab's middle, and followed to the interface along any field there.", "check_against_measurements": {"summary": "The barriers were compared with published measurements on 249 pairs, whatever face was measured and with a pair's two barriers related by its measured gap, and were 0.45 eV off for electrons and 0.53 for holes (root mean square), with the largest misses on wide gaps. Their differences between two substrates under one metal beat predicting none, though for electrons only narrowly without the gaps of over 5 eV, but those between two metals on one substrate didn't: they were 0.44 eV off against 0.38, though 70% of those measured at 0.2 eV or more had the right sign. The works were compared with those of 62 pairs, mostly from liquid drops on ceramics or glass and then raised by 28% (the median by which the solid metals' calculated surface energies exceed their liquids' measured surface tensions), and were 0.76 J/m² too high on average, most of all on nitrides, SiC and diamond, and their differences were worse than predicting none (1.04 against 0.54 J/m²). The dipole is unchecked. Where two metals' barriers were calculated to differ by 0.65 eV or more, the measured difference was typically a third of that, so a ranking of metals is the calculation's, and may not hold in real contacts. The 25 electron barriers that were calculated at 0.6 eV or less, with 1.5 eV or more for holes, were 0.5 eV too low on average. About a fifth of the library was added after this comparison: most of its magnets, ordered alloys and semimetals, every crystal of over 24 atoms, and those with Pr, Nd or a noble gas. Eleven electron barriers with those metals, seven of them Cr's, were then 0.77 eV off, or 0.43 without Cr on BN, which was 2.2 eV too low. Three more were stopped unfinished.", "properties": {"electron barrier": {"bar": "missed, with an error in a change of substrate of 0.63 eV, against a bar of 0.40 and 1.31 for predicting no change", "least_change_taken_as_resolved": "0.65 eV"}, "hole barrier": {"bar": "missed, with an error in a change of substrate of 0.80 eV, against a bar of 0.40 and 1.71 for predicting no change", "least_change_taken_as_resolved": "0.8 eV"}}, "failed": {"a barrier's change between two metals on one substrate": "an error of 0.44 eV, against a bar of 0.40 and 0.38 for predicting no change", "work of separation": "an error in a change of 1.04 J/m², against a bar of 0.45 and 0.54 for predicting no change"}}, "known_limit": "Against measurements of liquid metals on crystals with a gap, this method's works of separation did worse than predicting no change. They are those of ideal, clean faces, and can be many times the measured ones, above all on diamond, SiC and nitrides. Our DFT code often warns that a k-mesh, which is shifted off Γ, lacks the crystal's symmetry. For 107 bulk crystals with that warning, the HSE06 gaps were within 0.1 eV of VASP's. Its effect on the slabs is untested.", "warnings": ["r²SCAN often makes a magnetic metal's moments too large, as it may MnIr's.", "Nothing tests how far the two crystals would react in time, or whether this interface could be grown. Other faces, endings or oxygen contents can give very different values."], "substrate": {"formula": "BeTe", "space_group": "F-43m", "lattice_lengths_A": [5.645, 5.645, 5.645], "face": "(110)", "cells_in_the_ending": 1, "outer_planes_before_relaxing": "BeTe, BeTe at 2.0 Å", "on_the_relaxed_bare_face": "each element's outermost atom lies at a depth of 0.0 Å for Te and 0.6 Å for Be", "hse06_gap_eV": 2.38, "r2scan_rvv10_gap_without_spin_orbit_coupling_eV": 2.3, "spin_orbit_coupling_included": true, "bare_ionisation_energy_eV": 5.42, "bare_electron_affinity_eV": 3.03}, "film": {"formula": "MnIr", "space_group": "P4/mmm", "lattice_lengths_A": [2.728, 2.728, 3.598], "face": "(110)", "cells_in_the_ending": 1, "outer_planes_before_relaxing": "MnIr, MnIr at 1.9 Å", "on_the_relaxed_bare_face": "each element's outermost atom lies at a depth of 0.0 Å for Mn and 0.1 Å for Ir", "note": "The lattice lengths are the unstrained crystal's, and the bare levels the strained film's.", "bare_work_function_eV": 4.8}, "fit": "3 cells of MnIr(110) on 2 of BeTe(110), with [1-10] along [1-10], in 45.1 Å² and 76 atoms; the film is strained by +4.6% and +3.5% in the plane and −4.4% along its normal", "values": {"electron_barrier_eV": 1.37, "hole_barrier_eV": 1.01, "work_of_separation_J_per_m2": 2.16, "shortest_distance_across_A": 2.23, "interface_dipole_eV": 0.39}, "standard_errors": {}, "definitions": {"electron_barrier_eV": "The substrate's conduction edge less the Fermi level.", "hole_barrier_eV": "The Fermi level less the substrate's valence edge.", "work_of_separation_J_per_m2": "The energy to part the interface into two relaxed slabs, with the film still strained.", "shortest_distance_across_A": "The shortest distance between an atom of the substrate and one of the film.", "interface_dipole_eV": "How far joining raises the film's levels against the substrate's, from where a common vacuum level puts them."}, "search": ["the learned potential PET-MAD, with D3's dispersion, relaxed 32 placings, and has a work of separation of 2.27 J/m² for this one", "BeTe ends, before relaxing and in one cell of its face, in BeTe, BeTe at 2.0 Å", "MnIr ends, before relaxing and in one cell of its face, in MnIr, MnIr at 1.9 Å", "MnIr's (110) is (100) on the fcc-like axes that are often used for it", "the potential has no spin, and was given V in place of Mn", "in the search, magnetic MnIr kept its bulk's structure throughout"], "other_endings": [], "bonding": "shortest distance across 2.23 Å (Ir–Be, the film's atom first); contacts within 1.17 times their covalent radii and 0.7 Å of both atoms' shortest: Ir–Be 8.9 per nm² at 2.23–2.57 Å, Mn–Be 8.9 per nm² at 2.40–2.57 Å, Ir–Te 8.9 per nm² at 2.63–2.80 Å, Mn–Te 8.9 per nm² at 2.68–3.00 Å", "magnetism": ["bulk MnIr is antiferromagnetic, with 3.4 µB on Mn, which came lowest from 6 collinear starts in VASP's r²SCAN before it was relaxed, by 252 meV for each magnetic atom; longer and non-collinear orders weren't tried, and the real crystal's may differ", "in our DFT code's spheres, which differ from VASP's, its magnetic atoms nearest the interface have 3.6 µB on Mn, against 4.0 µB on Mn at the bare face; inside the slab they have 3.5 µB on Mn", "MnIr's cells are counted as magnetic ones, and its slab's moments needn't cancel", "with spins started as in the bulk, the joined cell has 0.8 µB, and its parts 0.4"], "moments_of_the_structures_atoms_bohr_magnetons": [0.0, -0.0, 0.0, 0.0, 0.0, -0.0, 0.0, 0.0, 0.0, -0.0, 0.0, 0.0, 0.0, -0.0, 0.0, 0.0, 0.03, 0.0, -0.04, 0.0, 0.0, -0.0, -0.0, 0.0, 0.0, -0.0, -0.0, 0.0, 0.0, -0.0, -0.0, 0.0, 0.0, -0.0, 0.0, -0.0, 0.01, -0.0, -0.03, -0.02, 0.22, -3.97, 3.59, 0.13, 0.08, -3.51, 3.59, -0.14, -0.01, -3.57, 3.56, 0.1, 0.22, -3.97, 3.6, 0.13, 0.08, -3.48, 3.57, -0.1, 0.07, -3.6, 3.58, -0.02, 0.22, -3.97, 3.59, 0.14, 0.09, -3.47, 3.56, -0.12, 0.01, -3.46, 3.58, 0.03], "structure": {"cell_A": [[3.992, 0.0, 0.0], [0.0, 11.29, 0.0], [0.0, 0.0, 43.2]], "symbols": "Be Te Be Te Be Te Be Te Be Te Be Te Be Te Be Te Be Te Be Te Be Te Be Te Be Te Be Te Be Te Be Te Be Te Be Te Be Te Be Te Ir Mn Mn Ir Ir Mn Mn Ir Ir Mn Mn Ir Ir Mn Mn Ir Ir Mn Mn Ir Ir Mn Mn Ir Ir Mn Mn Ir Ir Mn Mn Ir Ir Mn Mn Ir", "substrate_atoms": 40, "positions_from_the_learned_potential_A": [[2.0, 2.41, 7.65], [0.01, 1.3, 7.01], [0.0, 0.01, 9.09], [2.0, 4.24, 9.17], [2.0, 2.81, 11.16], [0.0, 1.4, 11.13], [0.0, 0.0, 13.13], [2.0, 4.23, 13.13], [2.0, 2.82, 15.13], [0.0, 1.41, 15.13], [0.0, 0.0, 17.12], [2.0, 4.23, 17.12], [2.0, 2.82, 19.12], [0.0, 1.41, 19.12], [3.98, 0.01, 21.11], [2.02, 4.25, 21.09], [2.02, 2.78, 22.96], [0.09, 1.38, 23.14], [0.89, 0.66, 25.53], [1.16, 4.15, 25.03], [2.0, 8.06, 7.65], [0.01, 6.95, 7.01], [0.0, 5.66, 9.09], [2.0, 9.88, 9.17], [2.0, 8.46, 11.16], [0.0, 7.04, 11.13], [0.0, 5.64, 13.13], [2.0, 9.88, 13.13], [2.0, 8.47, 15.13], [0.0, 7.06, 15.13], [0.0, 5.64, 17.12], [2.0, 9.88, 17.12], [2.0, 8.47, 19.12], [0.0, 7.06, 19.12], [0.01, 5.65, 21.09], [1.97, 9.9, 21.1], [1.95, 8.41, 22.97], [3.9, 7.02, 23.12], [3.18, 6.18, 25.43], [2.77, 9.83, 25.02], [2.96, 6.16, 36.19], [0.96, 4.27, 36.19], [2.96, 4.27, 34.35], [0.96, 6.16, 34.35], [2.96, 6.16, 32.51], [0.96, 4.27, 32.51], [2.96, 4.27, 30.66], [0.96, 6.16, 30.66], [2.96, 6.16, 28.82], [0.96, 4.27, 28.82], [2.96, 4.27, 26.97], [0.96, 6.16, 26.97], [2.96, 9.92, 36.19], [0.96, 8.04, 36.19], [2.96, 8.04, 34.35], [0.96, 9.92, 34.35], [2.96, 9.92, 32.51], [0.96, 8.04, 32.51], [2.96, 8.04, 30.66], [0.96, 9.92, 30.66], [2.96, 9.92, 28.82], [0.96, 8.04, 28.82], [2.96, 8.04, 26.97], [0.96, 9.92, 26.97], [2.96, 2.39, 36.19], [0.96, 0.51, 36.19], [2.96, 0.51, 34.35], [0.96, 2.39, 34.35], [2.96, 2.39, 32.51], [0.96, 0.51, 32.51], [2.96, 0.51, 30.66], [0.96, 2.39, 30.66], [2.96, 2.39, 28.82], [0.96, 0.51, 28.82], [2.96, 0.51, 26.97], [0.96, 2.39, 26.97]], "relaxed_positions_A": [[2.0, 2.41, 7.65], [0.01, 1.3, 7.01], [0.0, 0.01, 9.09], [2.0, 4.24, 9.17], [2.0, 2.81, 11.16], [0.0, 1.4, 11.13], [0.0, 0.0, 13.13], [2.0, 4.23, 13.13], [2.0, 2.82, 15.13], [0.0, 1.41, 15.13], [0.0, 0.0, 17.12], [2.0, 4.23, 17.12], [2.0, 2.82, 19.12], [0.0, 1.41, 19.12], [3.98, -0.0, 21.12], [2.01, 4.25, 21.09], [2.03, 2.79, 22.98], [0.08, 1.39, 23.13], [0.83, 0.69, 25.51], [1.26, 4.09, 25.07], [2.0, 8.06, 7.65], [0.01, 6.95, 7.01], [0.0, 5.66, 9.09], [2.0, 9.88, 9.17], [2.0, 8.46, 11.16], [0.0, 7.04, 11.13], [0.0, 5.64, 13.13], [2.0, 9.88, 13.13], [2.0, 8.47, 15.13], [0.0, 7.06, 15.13], [0.0, 5.64, 17.12], [2.0, 9.88, 17.12], [2.0, 8.47, 19.12], [0.0, 7.06, 19.12], [0.0, 5.65, 21.11], [1.97, 9.89, 21.11], [1.98, 8.41, 23.02], [3.91, 7.01, 23.14], [3.16, 6.13, 25.47], [2.72, 9.84, 25.07], [2.94, 6.14, 36.27], [0.94, 4.26, 36.27], [2.94, 4.26, 34.42], [0.94, 6.14, 34.42], [2.94, 6.14, 32.58], [0.94, 4.26, 32.58], [2.95, 4.27, 30.72], [0.97, 6.17, 30.7], [2.99, 6.16, 28.82], [0.97, 4.3, 28.88], [3.03, 4.21, 27.08], [1.02, 6.1, 26.89], [2.94, 9.91, 36.27], [0.94, 8.03, 36.27], [2.94, 8.03, 34.42], [0.94, 9.91, 34.42], [2.94, 9.91, 32.58], [0.94, 8.03, 32.58], [2.94, 8.04, 30.69], [0.92, 9.9, 30.7], [2.89, 9.9, 28.79], [0.94, 8.02, 28.78], [2.94, 7.98, 26.98], [0.84, 10.02, 26.89], [2.94, 2.38, 36.27], [0.94, 0.5, 36.27], [2.94, 0.5, 34.42], [0.94, 2.38, 34.42], [2.94, 2.38, 32.58], [0.94, 0.5, 32.58], [2.93, 0.48, 30.71], [0.95, 2.37, 30.72], [2.95, 2.39, 28.86], [0.92, 0.48, 28.85], [2.89, 0.58, 27.04], [0.95, 2.33, 27.02]], "largest_force_eV_per_A": 0.049}, "run_times": ["structure search with the learned potential PET-MAD and D3 (76 atoms): 125 s on 16 vCPUs (AMD EPYC).", "r²SCAN+rVV10 potentials and edges of a bulk crystal in our DFT code (2 atoms): 4 s on 16 vCPUs (AMD EPYC).", "HSE06 band edges of a bulk crystal in our DFT code (2 atoms): 6 s on 16 vCPUs (Intel Xeon).", "r²SCAN+rVV10 relaxation of a slab in our DFT code, 3 runs (36 to 76 atoms): 21 to 478 s each on 16 vCPUs (AMD EPYC, Intel Xeon).", "r²SCAN+rVV10 single point of a slab in our DFT code (76 atoms): 213 s on 60 vCPUs (Intel Xeon).", "r²SCAN+rVV10 single point of a slab in our DFT code, 2 runs (36 to 40 atoms): 49 to 67 s each on 16 vCPUs (AMD EPYC, Intel Xeon)."]}